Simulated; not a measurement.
{"material": "Pnma Cr₃C₂(001) on Pa-3 RuS₂(100)", "family": "metals on semiconductors and insulators", "design": {"substrate": "RuS2", "film": "Cr3C2", "fit": 1}, "method": "One abrupt interface between two stoichiometric slabs in vacuum, at 0 K, with the film strained to the substrate. Each crystal was relaxed beforehand in r²SCAN+rVV10 in VASP. The learned potential PET-MAD ranked its faces and endings, and with D3 chose the arrangement, and but for a ferromagnet set the film's thinning and inner displacements and each slab's far face, which DFT holds as they are. r²SCAN+rVV10 in our DFT code (PAW, 480 eV, dipole correction) relaxed up to 6 Å on each side of the interface, and the same atoms of each slab alone, for up to three pairs of endings. The values are those of the pair with the highest work of separation less what its two cuts cost in the potential. Band edges are those of the unstrained bulk crystals in HSE06, plus any spin–orbit shift from r²SCAN in VASP, lined up by the atoms' potentials in each slab's middle, and followed to the interface along any field there.", "check_against_measurements": {"summary": "The barriers were compared with published measurements on 249 pairs, whatever face was measured and with a pair's two barriers related by its measured gap, and were 0.45 eV off for electrons and 0.53 for holes (root mean square), with the largest misses on wide gaps. Their differences between two substrates under one metal beat predicting none, though for electrons only narrowly without the gaps of over 5 eV, but those between two metals on one substrate didn't: they were 0.44 eV off against 0.38, though 70% of those measured at 0.2 eV or more had the right sign. The works were compared with those of 62 pairs, mostly from liquid drops on ceramics or glass and then raised by 28% (the median by which the solid metals' calculated surface energies exceed their liquids' measured surface tensions), and were 0.76 J/m² too high on average, most of all on nitrides, SiC and diamond, and their differences were worse than predicting none (1.04 against 0.54 J/m²). The dipole is unchecked. Where two metals' barriers were calculated to differ by 0.65 eV or more, the measured difference was typically a third of that, so a ranking of metals is the calculation's, and may not hold in real contacts. The 25 electron barriers that were calculated at 0.6 eV or less, with 1.5 eV or more for holes, were 0.5 eV too low on average. About a fifth of the library was added after this comparison: most of its magnets, ordered alloys and semimetals, every crystal of over 24 atoms, and those with Pr, Nd or a noble gas. Eleven electron barriers with those metals, seven of them Cr's, were then 0.77 eV off, or 0.43 without Cr on BN, which was 2.2 eV too low. Three more were stopped unfinished.", "properties": {"electron barrier": {"bar": "missed, with an error in a change of substrate of 0.63 eV, against a bar of 0.40 and 1.31 for predicting no change", "least_change_taken_as_resolved": "0.65 eV"}, "hole barrier": {"bar": "missed, with an error in a change of substrate of 0.80 eV, against a bar of 0.40 and 1.71 for predicting no change", "least_change_taken_as_resolved": "0.8 eV"}}, "failed": {"a barrier's change between two metals on one substrate": "an error of 0.44 eV, against a bar of 0.40 and 0.38 for predicting no change", "work of separation": "an error in a change of 1.04 J/m², against a bar of 0.45 and 0.54 for predicting no change"}}, "known_limit": "Against measurements of liquid metals on crystals with a gap, this method's works of separation did worse than predicting no change. They are those of ideal, clean faces, and can be many times the measured ones, above all on diamond, SiC and nitrides. Where a line on other endings gives only their values, their warnings weren't printed. Such an ending may have a field, charge in its bands, next to no gap or rearranged atoms, as about half of those in a test of junctions did.", "warnings": ["Nothing tests whether the two crystals would react, or whether this interface could be grown. Other faces, endings or oxygen contents can give very different values."], "caution": "Some of these results are doubtful; see the notes after them.", "substrate": {"formula": "RuS2", "space_group": "Pa-3", "lattice_lengths_A": [5.618, 5.618, 5.618], "face": "(100)", "cells_in_the_ending": 1, "outer_planes_before_relaxing": "S₂, Ru₂ at 0.6 Å, S₂ at 1.3 Å, S₂ at 2.8 Å", "hse06_gap_eV": 1.75, "spin_orbit_coupling_included": true, "bare_ionisation_energy_eV": 6.11, "bare_electron_affinity_eV": 4.36}, "film": {"formula": "Cr3C2", "space_group": "Pnma", "lattice_lengths_A": [5.432, 2.79, 11.383], "face": "(001)", "cells_in_the_ending": 1, "outer_planes_before_relaxing": "Cr, CrC at 0.4 Å, CrC at 1.8 Å, Cr at 2.2 Å", "bare_work_function_eV": 4.69}, "fit": "2 cells of Cr₃C₂(001) on 1 of RuS₂(100), with [100] along [010], in 31.6 Å² and 88 atoms; the film is strained by +3.4% and +0.7% in the plane and −1.5% along its normal", "values": {"electron_barrier_eV": 0.0, "hole_barrier_eV": 1.74, "work_of_separation_J_per_m2": 3.34, "shortest_distance_across_A": 2.14, "interface_dipole_eV": 0.33}, "standard_errors": {"electron_barrier_eV": 0.2, "hole_barrier_eV": 0.2}, "definitions": {"electron_barrier_eV": "The substrate's conduction edge less the Fermi level.", "hole_barrier_eV": "The Fermi level less the substrate's valence edge.", "work_of_separation_J_per_m2": "The energy to part the interface into two relaxed slabs, with the film still strained.", "shortest_distance_across_A": "The shortest distance between an atom of the substrate and one of the film.", "interface_dipole_eV": "How far joining raises the film's levels against the substrate's, from where a common vacuum level puts them.", "standard_errors": "Rough allowances for tied endings, a field in a slab or charge in r²SCAN's bands. They aren't statistical, and leave out the method's own error."}, "search": ["the learned potential PET-MAD, with D3's dispersion, relaxed 48 placings of 2 pairs of endings, and has a work of separation of 3.14 J/m² for this one", "RuS₂ ends, before relaxing and in one cell of its face, in S₂, Ru₂ at 0.6 Å, S₂ at 1.3 Å, S₂ at 2.8 Å", "Cr₃C₂ ends, before relaxing and in one cell of its face, in Cr, CrC at 0.4 Å, CrC at 1.8 Å, Cr at 2.2 Å"], "other_endings": ["in the same DFT with Cr₃C₂ ending in CrC, CrC at 0.9 Å, Cr at 2.3 Å, CrC at 2.7 Å, which ranks 1.27 J/m² behind: electron barrier 0.09 eV, hole barrier 1.66 eV, dipole −0.28 eV and work of separation 2.07 J/m²"], "bonding": "shortest distance across 2.14 Å (Cr–S, the film's atom first); contacts within 1.17 times their covalent radii and 0.7 Å of both atoms' shortest: Cr–S 15.8 per nm² at 2.14–2.83 Å, Cr–Ru 12.7 per nm² at 2.71–3.22 Å", "structure": {"cell_A": [[5.618, 0.0, 0.0], [0.0, 5.618, 0.0], [0.0, 0.0, 46.08]], "symbols": "S S Ru Ru S S S S Ru Ru S S S S Ru Ru S S S S Ru Ru S S S S Ru Ru S S S S Ru Ru S S S S Ru Ru S S S S Ru Ru S S C Cr Cr C Cr Cr C C Cr Cr C Cr Cr C Cr Cr C C Cr Cr C Cr Cr C Cr Cr C C Cr Cr C Cr Cr C Cr Cr C C Cr Cr", "substrate_atoms": 48, "positions_from_the_learned_potential_A": [[3.44, 3.38, 7.0], [4.99, 0.56, 7.0], [5.59, 2.7, 7.7], [2.85, 5.5, 7.7], [2.18, 2.1, 8.2], [0.63, 4.91, 8.21], [3.43, 4.97, 9.77], [5.0, 2.16, 9.77], [5.61, 5.61, 10.41], [2.82, 2.8, 10.41], [2.17, 0.63, 11.05], [0.64, 3.44, 11.05], [3.44, 3.44, 12.6], [4.99, 0.63, 12.6], [0.0, 2.81, 13.22], [2.81, 0.0, 13.22], [2.18, 2.18, 13.85], [0.63, 4.99, 13.85], [3.44, 4.99, 15.4], [4.99, 2.18, 15.4], [0.0, 0.0, 16.03], [2.81, 2.81, 16.03], [2.18, 0.63, 16.66], [0.63, 3.44, 16.66], [3.44, 3.44, 18.21], [4.99, 0.63, 18.21], [0.0, 2.81, 18.84], [2.81, 0.0, 18.84], [2.18, 2.18, 19.47], [0.63, 4.99, 19.47], [3.44, 4.99, 21.02], [4.99, 2.18, 21.02], [0.0, 0.0, 21.65], [2.81, 2.81, 21.65], [2.18, 0.63, 22.28], [0.63, 3.44, 22.28], [3.44, 3.44, 23.83], [4.98, 0.62, 23.82], [5.61, 2.8, 24.46], [2.8, 5.61, 24.47], [2.18, 2.18, 25.12], [0.62, 4.98, 25.06], [3.44, 4.95, 26.68], [4.93, 2.12, 26.61], [5.56, 0.02, 27.28], [2.86, 2.79, 27.36], [2.02, 0.75, 27.84], [0.68, 3.58, 27.89], [1.61, 1.3, 39.08], [2.98, 2.7, 38.9], [0.33, 2.7, 38.58], [4.41, 1.3, 38.44], [1.9, 1.3, 37.0], [4.04, 2.7, 36.86], [0.48, 2.7, 36.6], [3.46, 1.3, 35.51], [5.52, 1.3, 35.27], [2.09, 2.7, 34.91], [5.33, 2.7, 33.74], [3.75, 1.3, 33.49], [0.92, 1.3, 32.98], [2.51, 2.7, 32.75], [4.89, 2.7, 31.55], [2.72, 1.3, 31.2], [0.65, 1.28, 30.94], [3.37, 2.72, 29.9], [1.32, 2.7, 29.74], [4.68, 1.28, 29.49], [1.61, 4.1, 39.08], [2.98, 5.51, 38.9], [0.33, 5.51, 38.58], [4.41, 4.11, 38.44], [1.9, 4.11, 37.0], [4.04, 5.51, 36.86], [0.48, 5.51, 36.6], [3.46, 4.1, 35.51], [5.52, 4.11, 35.27], [2.09, 5.51, 34.91], [5.33, 5.51, 33.74], [3.75, 4.11, 33.49], [0.93, 4.1, 32.98], [2.5, 5.51, 32.76], [4.89, 5.51, 31.56], [2.71, 4.1, 31.2], [0.65, 4.08, 30.96], [3.4, 5.52, 30.03], [1.22, 5.52, 29.65], [4.7, 4.15, 29.48]], "relaxed_positions_A": [[3.44, 3.38, 7.0], [4.99, 0.56, 7.0], [5.59, 2.7, 7.7], [2.85, 5.5, 7.7], [2.18, 2.1, 8.2], [0.63, 4.91, 8.21], [3.43, 4.97, 9.77], [5.0, 2.16, 9.77], [5.61, 5.61, 10.41], [2.82, 2.8, 10.41], [2.17, 0.63, 11.05], [0.64, 3.44, 11.05], [3.44, 3.44, 12.6], [4.99, 0.63, 12.6], [0.0, 2.81, 13.22], [2.81, 0.0, 13.22], [2.18, 2.18, 13.85], [0.63, 4.99, 13.85], [3.44, 4.99, 15.4], [4.99, 2.18, 15.4], [0.0, 0.0, 16.03], [2.81, 2.81, 16.03], [2.18, 0.63, 16.66], [0.63, 3.44, 16.66], [3.44, 3.44, 18.21], [4.99, 0.63, 18.21], [0.0, 2.81, 18.84], [2.81, 0.0, 18.84], [2.18, 2.18, 19.47], [0.63, 4.99, 19.47], [3.44, 4.99, 21.02], [4.99, 2.18, 21.02], [0.0, 0.0, 21.65], [2.81, 2.81, 21.65], [2.18, 0.63, 22.28], [0.63, 3.44, 22.28], [3.44, 3.44, 23.83], [4.98, 0.62, 23.82], [5.62, 2.8, 24.45], [2.81, 5.61, 24.46], [2.19, 2.18, 25.11], [0.62, 4.98, 25.06], [3.44, 4.96, 26.67], [4.96, 2.14, 26.61], [5.56, 0.01, 27.29], [2.87, 2.79, 27.34], [2.05, 0.74, 27.85], [0.7, 3.56, 27.87], [1.61, 1.3, 39.11], [2.99, 2.71, 38.93], [0.33, 2.71, 38.61], [4.42, 1.3, 38.47], [1.91, 1.3, 37.02], [4.05, 2.7, 36.89], [0.48, 2.71, 36.62], [3.47, 1.3, 35.53], [5.53, 1.3, 35.29], [2.09, 2.71, 34.94], [5.3, 2.71, 33.76], [3.75, 1.3, 33.52], [0.93, 1.3, 33.02], [2.5, 2.71, 32.77], [4.9, 2.7, 31.58], [2.71, 1.31, 31.24], [0.65, 1.28, 30.97], [3.37, 2.71, 29.93], [1.29, 2.7, 29.74], [4.69, 1.29, 29.53], [1.61, 4.11, 39.11], [2.99, 5.51, 38.93], [0.33, 5.52, 38.61], [4.42, 4.11, 38.47], [1.91, 4.11, 37.02], [4.05, 5.51, 36.89], [0.48, 5.52, 36.62], [3.47, 4.11, 35.53], [5.53, 4.11, 35.29], [2.09, 5.52, 34.94], [5.3, 5.51, 33.76], [3.74, 4.12, 33.52], [0.93, 4.11, 33.02], [2.49, 5.52, 32.78], [4.92, 5.51, 31.58], [2.71, 4.11, 31.24], [0.66, 4.09, 30.99], [3.42, 5.52, 30.08], [1.23, 5.53, 29.67], [4.69, 4.15, 29.51]], "largest_force_eV_per_A": 0.032}, "notes_on_the_results": {"warnings": ["The Fermi level has reached r²SCAN's own conduction band, whose carriers hold it back, so the barriers are less sure. The edges are read just behind the relaxed atoms."]}, "run_times": ["structure search with the learned potential PET-MAD and D3 (88 atoms): 216 s on 16 vCPUs (AMD EPYC).", "r²SCAN+rVV10 potentials and edges of a bulk crystal in our DFT code (12 atoms): 5 s on 16 vCPUs (AMD EPYC).", "HSE06 band edges of a bulk crystal in our DFT code (12 atoms): 9 s on 16 vCPUs (AMD EPYC).", "r²SCAN+rVV10 relaxation of a slab in our DFT code, 5 runs (40 to 88 atoms): 46 to 404 s each on 16 vCPUs (AMD EPYC).", "r²SCAN+rVV10 single point of a slab in our DFT code, 5 runs (40 to 88 atoms): 17 to 209 s each on 16 vCPUs (AMD EPYC, Intel Xeon)."]}